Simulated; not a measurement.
{"reaction": "SiH3N(CH3)2 + HBr → SiH2BrN(CH3)2 + H2", "what": "Protolysis in the gas: the Br of HBr takes the place of H on Si, and that leaves with its H.", "about": "One reaction of two uncharged molecules in the gas. The first is a precursor for atomic layer or chemical vapour deposition, a fragment of one or the product of its earlier exchanges, and the other a co-reactant, etchant, by-product or radical that it may meet. Such reactions run where doses overlap, and are only analogues of those on a surface. The reaction was listed by rule, so the same pair may react faster in another way, and its molecules may never have been made. Each is taken as a monomer, though some, such as BH3 and many of Al's, dimerise. Formulas show which atoms are joined, and no multiple bonds.", "method": {"program": "PySCF 2.15.1, in Gaussian basis sets with density fitting. Elements beyond Kr have scalar-relativistic core potentials, and lighter ones no relativity.", "search": "The learned potential OrbMol-v2 searched each molecule's shapes, conformers and spins. It sought the path from random guesses with the bonds half made, and by drawing the free molecules together, and followed each saddle down on both sides. Isomers of one complex are taken to interconvert freely.", "structures": "The lowest few forms of each molecule and the lowest path's saddles were relaxed in ωB97X-D3(BJ), in def2-TZVP with def2-SVP on C and H. So were that path's intermediates, and the reactants' complex and the deepest one where the potential binds them by over 34 kJ/mol, in one whole spin. That functional also gave the harmonic vibrations (by finite differences), the dipoles, the Mayer bond orders and the Hirshfeld charges, whose free atoms are spherical, spin-restricted Hartree–Fock ones.", "energies": "Single points on those structures in def2-TZVPD, with no counterpoise correction. ωB97M-V is the main method, and each molecule has the spin that is lowest in it. Open shells are unrestricted, and so is a singlet saddle, pair's complex or molecule with a partly filled d shell, where ωB97X-D3(BJ) finds that lower. Those states were tested for stability only in that functional, from which the others start. The d⁰ molecules of Cr, Ru and Os were tested too, unless a doubt says otherwise, but are taken as open shells only where all four functionals prefer that by 8 kJ/mol or more, since exact exchange favours it. Other singlet molecules are restricted and untested. r²SCAN has no exact exchange, and usually puts barriers too low. Spin–orbit coupling is left out, but for the levels of free O, OH and halogen atoms, which are from separate first-order PBE0 runs in our DFT code.", "CCSD(T)": "On restricted Hartree–Fock orbitals with a frozen core, in def2-TZVPP, plus MP2's change on going to def2-QZVPP. It isn't extrapolated to a complete basis. Transition metals' outer s and p shells, and the d shells of Ga to Br and In to I, are correlated in these valence bases with no counterpoise correction, which overbinds their saddles and complexes (by up to 26 kJ/mol, or 39%, in a few tests in MP2).", "thermal_terms": "Ideal gases at 1 bar, of rigid rotors with unscaled harmonic vibrations, each in one conformer. The entropy of modes under about 100 cm⁻¹ is damped by Grimme's formula. All the methods share these terms.", "rates": "Transition-state theory from the free reactants over each saddle, with Eckart's tunnelling. That is in series with their meeting, as hard spheres 5 Å across, and with the products' parting, by detailed balance with such a meeting (or for a single product, with its falling apart at kT/h). They're forward rates, in the limit of high pressure, with any complex in a steady state. An error of 10 kJ/mol changes one eightfold at 300 °C. The shared entropies' error can be tenfold too, and isn't in the spread."}, "known_errors": ["Against measurements on small molecules, ωB97M-V missed three of our five marks. Its reaction enthalpies are off by 7 kJ/mol on average (8%) in 27 cases with no transition metal, which passed, and by 20 (24%) in 14 with one, which missed. Its 16 rates of abstraction are off threefold on average, which passed. Its 12 other rates are off twentyfold, and their changes between like cases by 106%, which missed. The worst are its only two of transition metals: Ti(NMe2)4 with NH3 is ten million times too slow, for no known reason, and Fe(CO)4 with H2, which changes spin, 20,000 times too fast. Its 20 activation energies are off by 7 kJ/mol (42%), which missed. In that order CCSD(T), which lacks that Ti case, is off by 6%, 16%, elevenfold, eightfold and 21%. Four more cases have no calculated rate. Nearly all the rates are of silanes and germanes, and none is of Mo, W, Ru, Rh or Ir, nor of an exchange between centres, a silylation, an addition to an oxo or a transfer of O.", "In 47 random cases with a rate, most of them small, a separate search from other random starts gave one over ten times higher in 1 (2%), by 300,000 times, and over ten times lower in 2.", "DFT refines only the potential's lowest saddle for a stage, unless that fails. "], "molecules": {"SiH3N(CH3)2": {"spin": "singlet", "reacting_bonds": ["Si–H 1.49 Å, order 0.95"], "charges_e": ["Si +0.34"], "dipole_D": 1.06, "symmetry_number": 1}, "HBr": {"spin": "singlet", "reacting_bonds": ["H–Br 1.42 Å, order 0.99"], "dipole_D": 0.95, "symmetry_number": 1}, "SiH2BrN(CH3)2": {"spin": "singlet", "reacting_bonds": ["Si–Br 2.24 Å, order 1.09"], "charges_e": ["Si +0.35"], "dipole_D": 2.33, "symmetry_number": 1}, "H2": {"spin": "singlet", "reacting_bonds": ["H–H 0.76 Å, order 1.00"], "dipole_D": 0.0, "symmetry_number": 2}}, "reaction_enthalpy_at_298_K_kJ_mol": {"ωB97M-V": -98.1, "PW6B95-D3(BJ)": -99.9, "PBE0-D3(BJ)": -99.0, "r²SCAN-D4": -103.7, "CCSD(T)": -98.0, "range": "5.7 kJ/mol, 6% of their mean size", "signs": "agree"}, "of_which_zero_point_kJ_mol": -5.1, "reaction_entropy_at_298_K_J_mol_K": -31.7, "ωB97M-V_reaction_free_energy_at_1_bar_kJ_mol": {"100 °C": -86.0, "200 °C": -82.6, "300 °C": -79.4, "400 °C": -76.3}, "paths": [{"whole_spin": "singlet", "tries": 160, "path": "The lowest found. A lower one may exist.", "stages": [{"saddle_between": "the reactants' complex and the products' complex, by descents on the potential, whose saddle is like this one", "imaginary_mode_cm-1": "583i", "enthalpy_over_the_free_reactants_at_298_K_kJ_mol": {"ωB97M-V": 102.6, "PW6B95-D3(BJ)": 92.9, "PBE0-D3(BJ)": 84.6, "r²SCAN-D4": 82.0, "CCSD(T)": 109.8, "range": "27.8 kJ/mol, 29% of their mean size", "signs": "agree"}, "of_which_zero_point_kJ_mol": 6.1, "entropy_at_298_K_J_mol_K": -148.3, "parting": ["Si–H 1.76 Å, order 0.35", "H–Br 1.94 Å, order 0.23"], "forming": ["Si–Br 2.74 Å, order 0.52", "H–H 0.87 Å, order 0.53"], "other_bonds_between_the_two": ["Si–H 1.85 Å, order 0.20"], "charge_on_the_first_reactants_atoms_e": 0.3, "structure_Å": "C 0.00 0.00 0.00; H 0.52 0.83 0.52; H -0.41 -0.68 0.76; H 0.75 -0.56 -0.58; N -1.06 0.49 -0.87; C -0.58 1.36 -1.93; H 0.15 0.83 -2.57; H -1.42 1.67 -2.58; H -0.10 2.27 -1.54; Si -2.70 0.39 -0.44; H -2.59 1.84 0.54; H -2.78 -0.76 0.46; H -3.42 0.73 -1.67; Br -5.19 0.84 0.62; H -3.43 1.67 0.68"}]}], "rates": {"°C": [100, 200, 300, 400], "log10_rate_constant_cm3_per_molecule_and_s": {"ωB97M-V": [-28.4, -25.3, -23.2, -21.7], "PW6B95-D3(BJ)": [-27.1, -24.2, -22.3, -20.9], "PBE0-D3(BJ)": [-25.9, -23.3, -21.5, -20.3], "r²SCAN-D4": [-25.6, -23.0, -21.3, -20.1], "CCSD(T)": [-29.4, -26.1, -23.8, -22.2], "range": [3.8, 3.1, 2.5, 2.1]}, "ωB97M-V_log10_chance_per_collision": [-19.0, -15.9, -13.8, -12.4], "ωB97M-V_limited_at_300_°C_by": "a saddle", "ωB97M-V_tunnelling_factor_at_the_highest_saddle": [1.2, 1.1, 1.1, 1.1]}, "run_times": ["search over shapes, conformers and spins, with the learned potential OrbMol-v2, 4 runs (2 to 13 atoms): 12 to 26 s each on 4 vCPUs (AMD EPYC, Intel Xeon).", "ωB97X-D3(BJ) relaxations and vibrations, and single points in four functionals, in PySCF, 3 runs (2 to 13 atoms): 8 to 245 s each on 4 vCPUs (AMD EPYC).", "ωB97X-D3(BJ) relaxations and vibrations, and single points in four functionals, in PySCF (13 atoms): 243 s on 8 vCPUs (AMD EPYC).", "search for a reaction's path, with the learned potential OrbMol-v2, 2 runs (15 atoms): 290 to 358 s each on 16 vCPUs (AMD EPYC, Intel Xeon).", "ωB97X-D3(BJ) saddle search and vibrations, and single points in four functionals, in PySCF (15 atoms): 454 s on 8 vCPUs (AMD EPYC).", "CCSD(T) in a triple-zeta basis, and MP2 in that and a quadruple-zeta one, in PySCF, 2 runs (13 to 15 atoms): 749 to 1,531 s each on 16 vCPUs (AMD EPYC, Intel Xeon).", "CCSD(T) in a triple-zeta basis, and MP2 in that and a quadruple-zeta one, in PySCF (13 atoms): 349 s on 8 vCPUs (AMD EPYC).", "CCSD(T) in a triple-zeta basis, and MP2 in that and a quadruple-zeta one, in PySCF, 2 runs (2 atoms): 4 to 6 s each on 4 vCPUs (AMD EPYC)."]}